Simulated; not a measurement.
{"material": "F-43m GaN(110) on P-43m Cu₃VSe₄(110)", "family": "junctions of semiconductors and insulators", "design": {"substrate": "Cu3VSe4", "film": "GaN F-43m", "fit": 1}, "method": "One abrupt interface between two stoichiometric slabs in vacuum, at 0 K, with the film strained to the substrate. Indices are on the axes of each space group's standard setting. Each crystal was relaxed beforehand in r²SCAN+rVV10 in VASP. The learned potential PET-MAD ranked its faces and endings, and with D3 chose the arrangement, and but for magnetic metals and some other magnets set the film's thinning and inner displacements and each slab's far face, which DFT holds as they are. r²SCAN+rVV10 in our DFT code (PAW, 480 eV, dipole correction) relaxed up to 6 Å on each side of the interface, and the same atoms of each slab alone, for up to three pairs of endings. The values are those of the pair with the highest work of separation less the cost of its two cuts, which is the potential's. That pair's bare substrate is then looked up in a table, made once beforehand, of the slabs that this library's calculations relaxed for the same cut of that face. The lowest in the same cell and on the same k-mesh is taken, unless one on another mesh, or in a smaller cell that tiles this one, is clearly lower. Any with more paired anions is passed over. The table's slab is run as it stands, in this cell and on this k-mesh, and here it's 0.12 J/m² lower than the search's own. So the work of separation, the substrate's bare levels and the dipole are that slab's. The bare film is the search's own, and may not be its lowest. The field that carries the joined cell's band edges to the interface is still fitted with the search's own slab. Band edges are those of the unstrained bulk crystals in HSE06, plus any spin–orbit shift, lined up by the atoms' potentials in each slab's middle, and followed to the interface along any field there. The spin–orbit shifts of Cu₃VSe₄ and GaN are from r²SCAN in VASP.", "check_against_measurements": {"summary": "The valence offsets were compared with published measurements on 103 pairs, whatever face was measured, and the conduction offsets on 40, many of them derived from measured gaps. They were 0.91 and 0.93 eV off (root mean square). Half of the valence offsets were within 0.38 eV, but 19 missed by over 1 eV, and the worst by 3.9 eV. Sorted afterwards, those with a face that is said to be made neutral by a partly filled plane, or with a warning of a field, did no better than predicting no change, and those with a gap of over 6 eV were about 1.2 eV off. The work and the dipole are unchecked. About a fifth of the library was added after this comparison: most of its magnets, ordered alloys and semimetals, every crystal of over 24 atoms, and those with Pr, Nd or a noble gas.", "properties": {"valence offset": {"bar": "missed, with a mean error in a change of 0.92 eV, against a bar of 0.35 and 1.76 for predicting no change", "least_change_taken_as_resolved": "0.95 eV"}, "conduction offset": {"bar": "missed, with a mean error in a change of 0.70 eV, against a bar of 0.35 and 1.42 for predicting no change", "least_change_taken_as_resolved": "0.95 eV"}}}, "known_limit": "Our DFT code often warns that a k-mesh, which is shifted off Γ, lacks the crystal's symmetry. For 107 bulk crystals with that warning, the HSE06 gaps were within 0.1 eV of VASP's. Its effect on the slabs is untested.", "warnings": ["Nothing tests how far the two crystals would react in time, or whether this interface could be grown. Other faces, endings or oxygen contents can give very different values."], "caution": "Some of these results are doubtful; see the notes after them.", "substrate": {"formula": "Cu3VSe4", "space_group": "P-43m", "lattice_lengths_A": [5.546, 5.546, 5.546], "face": "(110)", "cells_in_the_ending": 1, "outer_planes_before_relaxing": "CuSe, CuVSe₂ at 2.0 Å (the cut goes through a plane of Cu₂Se₂, and leaves it partly filled, with CuSe)", "on_the_relaxed_bare_face": "each element's outermost atom lies at a depth of 0.0 Å for Se, 1.7 Å for V and 1.8 Å for Cu", "hse06_gap_eV": 1.7, "r2scan_rvv10_gap_without_spin_orbit_coupling_eV": 0.99, "spin_orbit_coupling_included": true, "bare_ionisation_energy_eV": 6.2, "bare_electron_affinity_eV": 4.51}, "film": {"formula": "GaN", "space_group": "F-43m", "lattice_lengths_A": [4.497, 4.497, 4.497], "face": "(110)", "cells_in_the_ending": 1, "outer_planes_before_relaxing": "GaN, GaN at 1.6 Å", "on_the_relaxed_bare_face": "each element's outermost atom lies at a depth of 0.0 Å for N and 0.2 Å for Ga", "note": "The lattice lengths are the unstrained crystal's, and the bare levels the strained film's.", "hse06_gap_eV": 3.0, "r2scan_rvv10_gap_without_spin_orbit_coupling_eV": 2.14, "spin_orbit_coupling_included": true, "bare_ionisation_energy_eV": 6.67, "bare_electron_affinity_eV": 3.66}, "fit": "3 cells of GaN(110) on 1 of Cu₃VSe₄(110), with [1-1-2] along [001], in 43.5 Å² and 120 atoms; the film is strained by +0.7% and +0.7% in the plane and −0.2% along its normal", "values": {"valence_offset_eV": -1.12, "conduction_offset_eV": 0.18, "work_of_separation_J_per_m2": 0.9, "shortest_distance_across_A": 1.95, "interface_dipole_eV": -0.66, "alignment": "straddling (type I), with the lower conduction edge in Cu₃VSe₄ and the higher valence edge in Cu₃VSe₄"}, "standard_errors": {}, "definitions": {"valence_offset_eV": "The film's valence edge less the substrate's.", "conduction_offset_eV": "The film's conduction edge less the substrate's.", "work_of_separation_J_per_m2": "The energy to part the interface into two relaxed slabs, with the film still strained.", "shortest_distance_across_A": "The shortest distance between an atom of the substrate and one of the film.", "interface_dipole_eV": "How far joining raises the film's levels against the substrate's, from where a common vacuum level puts them."}, "search": ["the learned potential PET-MAD, with D3's dispersion, relaxed 32 placings, and has a work of separation of 1.05 J/m² for this one, against its own bare slabs", "Cu₃VSe₄ ends, before relaxing and in one cell of its face, in CuSe, CuVSe₂ at 2.0 Å (the cut goes through a plane of Cu₂Se₂, and leaves it partly filled, with CuSe)", "GaN ends, before relaxing and in one cell of its face, in GaN, GaN at 1.6 Å"], "other_endings": [], "bonding": "shortest distance across 1.95 Å (N–Cu, the film's atom first); contacts within 1.17 times their covalent radii and 0.7 Å of both atoms' shortest: N–Cu 2.3 per nm² at 1.95 Å, Ga–Se 2.3 per nm² at 2.55 Å", "structure": {"cell_A": [[5.546, 0.0, 0.0], [0.0, 7.844, 0.0], [0.0, 0.0, 56.0]], "symbols": "Cu Se Cu V Se Se Se Cu Cu Se Cu V Se Se Se Cu Cu Se Cu V Se Se Se Cu Cu Se Cu V Se Se Se Cu Cu Se Cu V Se Se Se Cu Cu Se Cu V Se Se Se Cu Ga N Ga N Ga N Ga N Ga N Ga N Ga N Ga N Ga N Ga N Ga N Ga N Ga N Ga N Ga N Ga N Ga N Ga N Ga N Ga N Ga N Ga N Ga N Ga N Ga N Ga N Ga N Ga N Ga N Ga N Ga N Ga N Ga N Ga N Ga N Ga N", "substrate_atoms": 48, "positions_from_the_learned_potential_A": [[3.09, 2.01, 7.3], [4.11, 0.02, 6.84], [5.54, 0.0, 8.74], [2.76, 7.82, 8.77], [1.38, 1.98, 8.82], [1.46, 5.95, 8.69], [4.13, 7.82, 10.68], [2.73, 5.87, 10.71], [2.79, 1.95, 10.74], [4.13, 3.93, 10.77], [0.0, 3.92, 12.69], [2.77, 3.92, 12.69], [1.42, 5.84, 12.69], [1.42, 2.0, 12.69], [4.13, 3.92, 14.61], [2.77, 1.96, 14.65], [2.77, 5.88, 14.65], [4.13, 0.0, 14.69], [0.0, 0.0, 16.61], [2.77, 0.0, 16.61], [1.42, 1.92, 16.61], [1.42, 5.92, 16.61], [4.13, 0.0, 18.53], [2.77, 5.88, 18.57], [2.77, 1.96, 18.57], [4.13, 3.92, 18.61], [0.0, 3.92, 20.53], [2.77, 3.92, 20.53], [1.42, 5.84, 20.53], [1.42, 2.0, 20.53], [4.13, 3.92, 22.45], [2.77, 1.96, 22.49], [2.77, 5.88, 22.49], [4.13, 0.0, 22.54], [0.0, 0.0, 24.46], [2.77, 0.0, 24.46], [1.42, 1.92, 24.46], [1.42, 5.92, 24.46], [4.13, 0.03, 26.37], [2.71, 5.96, 26.51], [2.85, 2.03, 26.32], [4.14, 4.04, 26.36], [0.13, 4.06, 28.2], [2.82, 3.82, 28.29], [1.67, 5.87, 28.75], [1.42, 2.04, 28.2], [4.25, 3.24, 29.97], [3.54, 5.52, 30.22], [3.41, 5.44, 48.94], [1.77, 6.24, 49.16], [0.81, 5.56, 47.63], [4.53, 6.24, 47.59], [3.59, 5.57, 45.98], [3.59, 3.61, 46.0], [0.82, 5.57, 44.42], [4.53, 6.23, 44.42], [3.6, 5.57, 42.83], [3.6, 3.62, 42.83], [4.52, 0.34, 41.24], [4.53, 6.23, 41.24], [3.6, 5.57, 39.66], [1.75, 6.23, 39.66], [0.82, 5.57, 38.07], [4.53, 6.23, 38.07], [3.6, 5.57, 36.49], [3.61, 3.62, 36.5], [0.82, 5.56, 34.93], [4.52, 6.23, 34.89], [3.58, 5.54, 33.32], [3.63, 3.61, 33.34], [0.72, 5.47, 31.89], [4.54, 6.25, 31.7], [1.57, 0.21, 48.94], [5.47, 1.01, 49.16], [4.51, 0.33, 47.63], [2.69, 1.01, 47.59], [1.74, 0.34, 45.98], [1.74, 6.22, 46.0], [4.52, 0.34, 44.42], [2.68, 1.0, 44.42], [1.75, 0.34, 42.83], [1.75, 6.23, 42.83], [2.67, 2.96, 41.24], [2.68, 1.0, 41.24], [1.75, 0.34, 39.66], [5.45, 1.0, 39.66], [4.52, 0.34, 38.07], [2.68, 1.0, 38.07], [1.75, 0.34, 36.5], [1.75, 6.23, 36.49], [4.51, 0.35, 34.94], [2.67, 1.0, 34.92], [1.73, 0.34, 33.31], [1.76, 6.24, 33.32], [4.32, 0.26, 31.98], [2.65, 0.98, 31.77], [5.26, 2.83, 48.94], [3.62, 3.63, 49.16], [2.66, 2.95, 47.63], [0.84, 3.62, 47.59], [5.44, 2.95, 45.98], [5.44, 1.0, 46.0], [2.67, 2.96, 44.42], [0.83, 3.62, 44.42], [5.44, 2.96, 42.83], [5.45, 1.0, 42.83], [0.82, 5.57, 41.24], [0.83, 3.62, 41.24], [5.44, 2.96, 39.66], [3.6, 3.62, 39.66], [2.67, 2.96, 38.07], [0.83, 3.62, 38.07], [5.45, 2.96, 36.5], [5.45, 1.0, 36.49], [2.68, 2.95, 34.92], [0.83, 3.61, 34.92], [5.46, 2.96, 33.31], [5.45, 1.0, 33.32], [2.58, 2.85, 31.84], [0.9, 3.64, 31.82]], "relaxed_positions_A": [[3.09, 2.01, 7.3], [4.11, 0.02, 6.84], [5.54, 0.0, 8.74], [2.76, 7.82, 8.77], [1.38, 1.98, 8.82], [1.46, 5.95, 8.69], [4.13, 7.82, 10.68], [2.73, 5.87, 10.71], [2.79, 1.95, 10.74], [4.13, 3.93, 10.77], [0.0, 3.92, 12.69], [2.77, 3.92, 12.69], [1.42, 5.84, 12.69], [1.42, 2.0, 12.69], [4.13, 3.92, 14.61], [2.77, 1.96, 14.65], [2.77, 5.88, 14.65], [4.13, 0.0, 14.69], [0.0, 0.0, 16.61], [2.77, 0.0, 16.61], [1.42, 1.92, 16.61], [1.42, 5.92, 16.61], [4.13, 0.0, 18.53], [2.77, 5.88, 18.57], [2.77, 1.96, 18.57], [4.13, 3.92, 18.61], [0.0, 3.92, 20.53], [2.77, 3.92, 20.53], [1.42, 5.84, 20.53], [1.42, 2.0, 20.53], [4.13, 3.92, 22.45], [2.77, 1.96, 22.49], [2.77, 5.88, 22.49], [4.13, 0.0, 22.54], [0.0, 0.0, 24.46], [2.77, 0.0, 24.46], [1.42, 1.92, 24.46], [1.42, 5.92, 24.46], [4.14, 0.02, 26.37], [2.73, 5.96, 26.5], [2.84, 2.0, 26.32], [4.14, 4.02, 26.34], [0.14, 4.03, 28.17], [2.81, 3.83, 28.27], [1.66, 5.87, 28.74], [1.43, 2.03, 28.22], [4.25, 3.29, 29.97], [3.48, 5.53, 30.25], [3.41, 5.44, 48.95], [1.77, 6.24, 49.17], [0.81, 5.56, 47.64], [4.53, 6.23, 47.6], [3.59, 5.56, 45.99], [3.59, 3.61, 46.01], [0.82, 5.57, 44.43], [4.52, 6.23, 44.43], [3.59, 5.57, 42.84], [3.6, 3.61, 42.84], [4.52, 0.34, 41.25], [4.52, 6.23, 41.25], [3.59, 5.57, 39.67], [1.75, 6.23, 39.67], [0.82, 5.57, 38.08], [4.52, 6.23, 38.08], [3.59, 5.57, 36.5], [3.6, 3.61, 36.51], [0.82, 5.56, 34.93], [4.52, 6.23, 34.9], [3.57, 5.54, 33.32], [3.63, 3.61, 33.35], [0.72, 5.47, 31.88], [4.54, 6.25, 31.71], [1.56, 0.21, 48.95], [5.46, 1.01, 49.17], [4.5, 0.33, 47.64], [2.68, 1.0, 47.6], [1.74, 0.33, 45.99], [1.74, 6.22, 46.01], [4.52, 0.34, 44.43], [2.67, 1.0, 44.43], [1.74, 0.34, 42.84], [1.75, 6.23, 42.84], [2.67, 2.95, 41.25], [2.67, 1.0, 41.25], [1.74, 0.34, 39.67], [5.45, 1.0, 39.67], [4.52, 0.34, 38.08], [2.67, 1.0, 38.08], [1.74, 0.34, 36.5], [1.75, 6.23, 36.5], [4.5, 0.34, 34.94], [2.67, 1.0, 34.93], [1.73, 0.34, 33.31], [1.75, 6.24, 33.32], [4.33, 0.26, 31.97], [2.65, 0.98, 31.78], [5.26, 2.82, 48.95], [3.61, 3.62, 49.17], [2.66, 2.94, 47.64], [0.83, 3.62, 47.6], [5.43, 2.95, 45.99], [5.44, 0.99, 46.01], [2.67, 2.95, 44.43], [0.83, 3.61, 44.43], [5.44, 2.95, 42.84], [5.45, 1.0, 42.84], [0.82, 5.57, 41.25], [0.83, 3.61, 41.25], [5.44, 2.95, 39.67], [3.6, 3.61, 39.67], [2.67, 2.95, 38.08], [0.83, 3.61, 38.08], [5.44, 2.96, 36.5], [5.45, 1.0, 36.5], [2.67, 2.95, 34.92], [0.83, 3.61, 34.94], [5.46, 2.96, 33.31], [5.45, 1.0, 33.33], [2.58, 2.85, 31.85], [0.9, 3.64, 31.82]], "largest_force_eV_per_A": 0.041}, "notes_on_the_results": {"warnings": ["Cu₃VSe₄'s bare levels, and so the dipole, are those of its partly filled plane, and may be far from a real surface's. So may the line-up, where the crystals hardly bond.", "Alone, the slab of Cu₃VSe₄ has rearranged, moving an atom of Cu by 3.0 Å. Its bare levels are that slab's, and the work is measured against it.", "The method joins the film to the table's slab again only where under 0.5 J/m² of work is left, so this joined cell is the search's own, and may not be the lowest. A lower one would have a higher work, and could have another line-up and dipole.", "The comparison with measurements had each search's own bare slabs and joined cell, so it doesn't test a work that is found this way."]}, "run_times": ["structure search with the learned potential PET-MAD and D3 (120 atoms): 222 s on 16 vCPUs (AMD EPYC).", "r²SCAN+rVV10 potentials and edges of a bulk crystal in our DFT code, 2 runs (2 to 8 atoms): 6 s each on 16 vCPUs (AMD EPYC, Intel Xeon).", "HSE06 band edges of a bulk crystal in our DFT code, 2 runs (2 to 8 atoms): 4 to 11 s each on 16 vCPUs (AMD EPYC, Intel Xeon).", "r²SCAN+rVV10 relaxation of a slab in our DFT code, 3 runs (48 to 120 atoms): 36 to 290 s each on 16 vCPUs (AMD EPYC, Intel Xeon).", "r²SCAN+rVV10 single point of a slab in our DFT code, 3 runs (48 to 120 atoms): 36 to 244 s each on 16 vCPUs (AMD EPYC).", "r²SCAN+rVV10 single point of the table's slab in our DFT code (48 atoms): 57 s on 16 vCPUs (AMD EPYC).", "HSE06 band edges of Cu₃VSe₄, at listed points and over the zone, in our DFT code (8 atoms): 19 s on 16 vCPUs (AMD EPYC).", "HSE06 band edges of GaN, at listed points and over the zone, in our DFT code (2 atoms): 10 s on 16 vCPUs (Intel Xeon)."]}